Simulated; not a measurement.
{"material": "amorphous Ge₂₉Sb₂₄Te₄₇", "family": "chalcogenide glasses", "design": {"Ge": 29, "As": 0, "Sb": 24, "Si": 0, "Ga": 0, "chalcogens": {"Te": 100}}, "nominal_atomic_percent": {"Ge": 29, "Sb": 24, "Te": 47.0}, "method": "One small cell of this glass, which a learned potential quenched from the melt. r²SCAN-D3 in the DFT code relaxed the atoms without spin, in a cell whose volume the potential had set, and HSE06 was run on the result. A gap lies between a cell's highest filled and lowest empty levels at Γ. The gap without tail states leaves about four orbitals per hundred atoms out of each band. The formation energy is from the elements' crystals, with no correction. The quench is many orders of magnitude faster than any real melt's, and the glass has no hydrogen or pores, so a deposited film may be denser or lighter. This composition may crystallise or unmix when it is really melted. In tests r²SCAN-D3 lowered the potential's resting cells by 20 to 75 meV/atom, so the potential's structures are approximate.", "check_against_measurements": "None of these values has been checked against measurements.", "atoms_in_the_cell": {"Ge": 24, "Sb": 20, "Te": 39}, "shows_crystalline_order": false, "formation_energy_ev_per_atom": 0.068, "r2scan_gap_ev": 0.436, "r2scan_gap_without_tail_states_ev": 0.943, "hse06_gap_ev": 0.628, "hse06_gap_without_tail_states_ev": 1.187, "relaxation": {"converged": true, "steps": 25, "energy_change_ev": -2.889, "largest_force_left_ev_per_angstrom": 0.059}, "structure_from_the_learned_potential": {"cubic_cell_side_angstrom": 13.84, "positions_angstrom": {"Ge": [[1.477, 6.348, 5.664], [0.58, 9.298, 9.552], [8.264, 3.855, 11.593], [3.721, 1.601, 2.817], [13.399, 7.979, 1.202], [3.551, 11.281, 11.049], [5.85, 6.529, 6.77], [11.756, 7.356, 8.128], [10.258, 10.221, 0.967], [1.775, 13.793, 2.439], [9.653, 5.122, 5.209], [5.803, 11.245, 4.983], [9.721, 4.24, 7.535], [11.959, 3.006, 8.042], [4.007, 2.449, 10.388], [11.379, 4.747, 13.384], [11.15, 8.543, 4.633], [9.181, 13.786, 2.657], [9.789, 5.844, 11.596], [6.446, 13.687, 4.982], [3.603, 2.942, 0.34], [2.418, 13.196, 12.411], [10.771, 11.492, 11.253], [13.746, 10.013, 13.286]], "Sb": [[6.783, 10.348, 2.592], [7.684, 2.517, 0.022], [3.798, 6.681, 8.756], [7.183, 7.497, 3.072], [3.204, 6.491, 2.071], [13.362, 10.13, 5.511], [7.069, 8.932, 10.492], [3.805, 11.426, 8.281], [7.208, 13.157, 10.763], [7.715, 3.602, 3.955], [4.02, 0.899, 5.48], [8.769, 11.096, 9.429], [12.147, 13.771, 13.818], [5.406, 6.358, 12.628], [0.188, 3.67, 9.828], [13.63, 3.541, 2.267], [0.277, 0.125, 6.826], [13.464, 12.322, 11.679], [10.15, 12.66, 6.79], [7.525, 2.695, 7.986]], "Te": [[9.318, 6.584, 8.914], [10.051, 3.342, 1.452], [6.447, 13.809, 2.315], [12.091, 2.7, 11.845], [4.536, 8.549, 0.511], [4.785, 1.048, 12.651], [8.866, 1.217, 5.314], [13.385, 6.788, 10.061], [2.848, 11.931, 0.909], [11.788, 10.051, 7.919], [8.552, 7.569, 5.588], [5.949, 4.585, 1.016], [5.378, 0.004, 8.613], [9.261, 11.173, 3.687], [1.587, 1.117, 9.789], [2.118, 8.595, 7.35], [0.144, 5.562, 0.199], [5.91, 10.935, 12.265], [9.208, 1.778, 10.262], [6.09, 10.013, 7.349], [8.158, 7.567, 12.874], [3.206, 11.977, 4.979], [11.858, 0.269, 8.625], [13.334, 2.625, 5.839], [4.679, 7.473, 4.459], [10.886, 7.545, 2.129], [1.268, 8.313, 3.163], [0.94, 1.631, 0.384], [2.857, 4.457, 11.934], [2.423, 8.964, 11.607], [6.264, 4.466, 9.98], [9.398, 12.633, 13.316], [11.347, 9.105, 12.29], [5.561, 3.887, 5.853], [12.43, 6.245, 5.779], [2.274, 3.876, 3.609], [12.683, 11.377, 1.607], [12.348, 12.751, 4.819], [2.408, 4.502, 7.691]]}}, "structure_relaxed_by_dft": {"cubic_cell_side_angstrom": 13.84, "positions_angstrom": {"Ge": [[1.559, 6.792, 5.695], [0.372, 9.047, 10.074], [8.17, 3.526, 11.446], [3.482, 1.578, 2.871], [13.64, 8.358, 1.063], [3.466, 11.238, 11.149], [5.884, 6.72, 6.908], [12.057, 7.438, 8.256], [10.31, 9.783, 1.071], [1.546, 13.707, 2.89], [9.763, 4.992, 4.901], [5.801, 11.268, 5.13], [9.708, 4.138, 7.292], [11.995, 3.133, 7.901], [4.169, 2.197, 10.474], [11.563, 5.182, 13.024], [11.336, 8.21, 4.562], [9.3, 13.4, 2.337], [9.656, 5.517, 11.376], [6.432, 13.73, 4.777], [3.543, 2.765, 0.489], [2.405, 13.324, 12.367], [10.863, 11.399, 11.855], [0.291, 10.758, 13.479]], "Sb": [[6.61, 10.354, 2.736], [7.802, 2.425, 0.026], [3.677, 6.82, 8.647], [7.06, 7.516, 2.97], [3.012, 6.32, 2.241], [12.934, 10.281, 5.323], [7.076, 9.226, 10.547], [3.804, 11.641, 8.437], [7.274, 13.3, 10.984], [7.513, 3.705, 3.971], [4.081, 1.007, 5.476], [9.056, 11.296, 9.866], [11.798, 0.763, 13.562], [5.308, 6.198, 12.58], [0.754, 3.606, 9.63], [13.649, 3.94, 2.297], [0.201, 0.197, 6.6], [13.137, 12.843, 11.713], [10.04, 12.723, 6.921], [7.582, 2.584, 7.867]], "Te": [[9.549, 6.357, 8.813], [10.009, 3.907, 1.071], [6.569, 13.765, 2.152], [12.337, 2.898, 11.767], [4.827, 8.137, 0.758], [4.847, 0.911, 12.873], [8.672, 1.374, 5.184], [13.46, 6.439, 10.288], [2.49, 12.011, 0.904], [11.346, 10.304, 7.751], [8.842, 7.498, 5.468], [5.882, 4.374, 0.91], [5.754, 13.706, 8.543], [9.158, 11.016, 3.696], [2.001, 1.05, 8.716], [1.848, 8.771, 7.621], [0.821, 5.759, 0.325], [5.771, 10.904, 12.377], [9.302, 1.462, 10.28], [5.995, 9.947, 7.506], [8.116, 7.358, 12.613], [3.282, 12.034, 4.939], [11.905, 0.419, 8.514], [12.813, 2.472, 5.427], [4.729, 7.498, 4.635], [11.327, 7.284, 2.125], [1.457, 8.5, 3.236], [0.475, 1.532, 0.899], [2.778, 4.236, 11.631], [2.512, 8.831, 11.658], [6.119, 4.161, 9.909], [9.055, 12.324, 13.599], [11.445, 8.911, 12.361], [5.617, 3.912, 6.066], [12.701, 6.195, 5.828], [2.151, 3.749, 3.878], [12.572, 11.129, 1.808], [11.847, 12.807, 4.679], [2.382, 4.619, 7.477]]}}, "run_times": ["a learned potential's quench at 0.5 K/ps in LAMMPS, 4 melts to a run, 4 runs (400 atoms): 8,919 to 9,056 s each on 4 vCPUs (AMD EPYC).", "a learned potential's quench of 6 small cells in LAMMPS (83 atoms): 230 s on 4 vCPUs (AMD EPYC).", "r²SCAN-D3 relaxation, 6 runs (83 atoms): 94 to 414 s each on 16 vCPUs (AMD EPYC).", "r²SCAN-D3 single point, 6 runs (83 atoms): 10 to 18 s each on 16 vCPUs (AMD EPYC, Intel Xeon).", "HSE06 single point, 6 runs (83 atoms): 29 to 110 s each on 16 vCPUs (AMD EPYC, Intel Xeon)."]}